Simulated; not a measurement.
{"material": "amorphous Mg₅₄Si₄₆ oxynitride with 39% N", "family": "silicate, aluminate and oxynitride glasses", "design": {"Al": 0, "Mg": 54, "Sr": 0, "La": 0, "Y": 0, "Sc": 0, "Ta": 0, "Ti": 0, "nitrogen": 39}, "nominal_atomic_percent": {"Mg": 24.3, "Si": 20.7, "O": 33.54, "N": 21.45}, "method": "One small cell of this glass, which a learned potential quenched from the melt. r²SCAN in the DFT code relaxed the atoms without spin, in a cell whose volume the potential had set, and HSE06 was run on the result. A gap lies between a cell's highest filled and lowest empty levels at Γ, so tail and defect states count. The formation energy is from the elements' crystals and O₂ and N₂ molecules, with no correction. The quench is many orders of magnitude faster than any real melt's, and the glass has no hydrogen or pores, so a deposited film may be denser or lighter. This composition may crystallise, unmix or lose nitrogen when it is really melted.", "check_against_measurements": "None of these values has been checked against measurements.", "atoms_in_the_cell": {"Mg": 19, "N": 16, "O": 27, "Si": 16}, "shows_crystalline_order": false, "formation_energy_ev_per_atom": -2.176, "r2scan_gap_ev": 3.116, "hse06_gap_ev": 3.963, "relaxation": {"converged": true, "steps": 6, "energy_change_ev": -0.103, "largest_force_left_ev_per_angstrom": 0.037}, "structure_from_the_learned_potential": {"cubic_cell_side_angstrom": 9.729, "positions_angstrom": {"Mg": [[1.624, 6.252, 5.516], [8.129, 3.273, 0.521], [1.476, 3.703, 0.453], [3.596, 4.934, 2.884], [7.528, 1.248, 3.753], [6.183, 1.173, 0.304], [0.16, 7.094, 8.248], [0.628, 9.218, 5.779], [8.394, 5.323, 5.383], [0.746, 1.014, 2.802], [8.312, 9.037, 1.111], [5.464, 9.702, 5.928], [5.441, 7.937, 9.073], [0.474, 2.93, 5.301], [0.113, 1.163, 8.975], [3.111, 6.15, 9.595], [7.176, 6.408, 1.931], [4.467, 6.424, 5.969], [4.322, 2.082, 3.291]], "N": [[5.961, 8.616, 4.133], [3.294, 8.345, 9.272], [5.118, 3.725, 4.311], [5.711, 3.207, 0.222], [8.843, 9.596, 3.09], [7.702, 4.739, 3.338], [3.134, 3.827, 9.094], [5.046, 3.645, 7.161], [1.263, 8.044, 4.044], [3.632, 8.89, 2.344], [2.291, 6.357, 1.953], [6.369, 6.051, 5.306], [9.165, 7.17, 1.867], [4.155, 1.485, 5.382], [3.16, 3.108, 1.967], [0.022, 4.463, 1.588]], "O": [[3.347, 6.563, 4.328], [8.334, 8.106, 8.911], [6.258, 8.297, 1.322], [6.646, 1.701, 5.514], [1.403, 1.187, 5.035], [7.515, 4.395, 8.572], [6.356, 9.708, 8.414], [0.487, 4.779, 4.418], [2.45, 0.472, 7.337], [5.432, 5.755, 2.603], [1.495, 0.458, 0.845], [1.55, 7.868, 7.028], [5.271, 5.871, 8.906], [8.544, 7.355, 4.617], [8.649, 3.414, 6.31], [4.025, 1.123, 0.305], [1.07, 6.023, 9.512], [2.965, 5.477, 6.873], [9.303, 2.54, 3.481], [2.258, 3.004, 6.587], [9.42, 5.608, 7.126], [9.106, 0.247, 7.314], [5.805, 0.922, 2.446], [0.038, 3.207, 8.763], [4.262, 8.249, 6.8], [7.118, 8.433, 6.448], [8.223, 1.252, 0.425]], "Si": [[5.823, 4.318, 8.642], [3.331, 3.997, 7.432], [5.407, 9.022, 2.602], [9.252, 4.162, 3.159], [9.436, 8.06, 3.332], [2.908, 8.618, 7.634], [2.646, 7.541, 3.154], [3.031, 9.557, 0.76], [4.018, 2.87, 0.521], [2.661, 1.485, 6.053], [0.676, 6.078, 1.384], [6.138, 5.005, 3.901], [8.919, 4.146, 7.703], [7.769, 9.156, 7.785], [5.372, 2.727, 5.674], [6.946, 7.616, 5.013]]}}, "structure_relaxed_by_dft": {"cubic_cell_side_angstrom": 9.729, "positions_angstrom": {"Mg": [[1.65, 6.271, 5.448], [8.124, 3.267, 0.535], [1.483, 3.703, 0.451], [3.62, 4.931, 2.89], [7.514, 1.2, 3.787], [6.178, 1.178, 0.295], [0.157, 7.081, 8.252], [0.557, 9.221, 5.728], [8.41, 5.324, 5.37], [0.746, 1.032, 2.805], [8.326, 9.053, 1.138], [5.458, 9.696, 5.907], [5.427, 7.929, 9.088], [0.464, 2.929, 5.294], [0.092, 1.166, 8.946], [3.088, 6.157, 9.637], [7.173, 6.411, 1.935], [4.478, 6.43, 5.959], [4.337, 2.081, 3.277]], "N": [[6.003, 8.629, 4.134], [3.274, 8.338, 9.272], [5.132, 3.715, 4.307], [5.703, 3.209, 0.231], [8.865, 9.595, 3.125], [7.724, 4.773, 3.353], [3.14, 3.863, 9.094], [5.04, 3.636, 7.161], [1.281, 8.024, 4.041], [3.647, 8.876, 2.338], [2.283, 6.347, 1.951], [6.378, 6.04, 5.309], [9.174, 7.177, 1.888], [4.144, 1.469, 5.367], [3.146, 3.102, 1.965], [0.023, 4.452, 1.578]], "O": [[3.385, 6.573, 4.31], [8.377, 8.151, 8.921], [6.263, 8.308, 1.321], [6.634, 1.679, 5.535], [1.396, 1.179, 5.05], [7.51, 4.373, 8.568], [6.346, 9.7, 8.417], [0.502, 4.779, 4.417], [2.444, 0.497, 7.363], [5.448, 5.747, 2.61], [1.488, 0.454, 0.851], [1.518, 7.897, 7.019], [5.288, 5.877, 8.903], [8.577, 7.363, 4.661], [8.639, 3.414, 6.299], [4.028, 1.121, 0.307], [1.051, 6.013, 9.512], [2.962, 5.479, 6.84], [9.306, 2.547, 3.486], [2.267, 3.013, 6.571], [9.394, 5.604, 7.137], [9.07, 0.261, 7.278], [5.816, 0.92, 2.439], [0.039, 3.197, 8.748], [4.226, 8.26, 6.785], [7.106, 8.395, 6.481], [8.228, 1.258, 0.423]], "Si": [[5.812, 4.309, 8.641], [3.336, 4.011, 7.426], [5.416, 9.026, 2.609], [9.261, 4.165, 3.157], [9.452, 8.058, 3.346], [2.886, 8.635, 7.631], [2.665, 7.529, 3.141], [3.031, 9.56, 0.764], [4.01, 2.878, 0.527], [2.659, 1.485, 6.055], [0.664, 6.078, 1.382], [6.147, 4.998, 3.907], [8.911, 4.135, 7.693], [7.757, 9.158, 7.792], [5.365, 2.715, 5.67], [6.956, 7.6, 5.028]]}}, "run_times": ["a learned potential's quench at 7 K/ps in LAMMPS, 4 melts to a run, 4 runs (400 to 402 atoms): 5,116 to 6,019 s each on 4 vCPUs (AMD EPYC).", "a learned potential's quench of 6 small cells in LAMMPS (82 atoms): 375 s on 4 vCPUs (AMD EPYC).", "r²SCAN relaxation, 6 runs (78 to 82 atoms): 18 to 30 s each on 16 vCPUs (AMD EPYC).", "r²SCAN single point, 6 runs (78 to 82 atoms): 5 to 9 s each on 16 vCPUs (AMD EPYC).", "HSE06 single point, 6 runs (78 to 82 atoms): 20 to 23 s each on 16 vCPUs (AMD EPYC)."]}